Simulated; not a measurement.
{"formula": "La4SbSe3", "space_group": "Cmmm", "property": "orbital make-up of the electronic states", "method": {"name": "r²SCAN+rVV10, with Löwdin's projections of the states", "program": "our DFT code", "known_error": "In our tests on 61 crystals, our DFT code and VASP agreed within 0.05 eV on a centre and 1 point on a share nine times in ten, but another choice of orbitals often changes a share by 10 to 60% of itself, and typically moves a centre by 0.1 eV, or by 0.3 for an early metal's d and 0.7 for a metal's p."}, "notes": ["Our DFT code projects the states on free atoms' orbitals, made orthogonal by Löwdin's method, and our own script averages over energy, so counts and shares are approximate.", "A shell's centre is the mean energy of the middle 80% of its filled states, over all its element's atoms, and its marks are the means around their 10% and 90% points. Its count includes its share of the bonds, so a formally empty shell has one too.", "Energies are from the Fermi level, and states are counted down to −12 eV, or −17 for La 5d, Sb 5s, Sb 5p and Se 4p. A shell may have gaps between its marks, so its centre is a mean and needn't be a level. Weight in a distant band can pull a mark far out, and the centre too.", "Densities of states are of both spins, and are converged to about 5%, except beside narrow peaks and in dips. Those at the Fermi level are averaged over about 0.1 eV, so beside a steep edge they take in its tail.", "The rest of the states lies in shells that aren't named, such as most elements' outer s, or in no orbital, as between the atoms. Most metals' empty p shells aren't projected on, so their neighbours' counts and shares take in part of that weight.", "The d shell of La is wide enough to take in part of the neighbours' states, so its weight in the filled states and at the Fermi level can be too high.", "The f shell of La is empty in the free atom, so its count is mixed in from other states, and its weight in the filled states and at the Fermi level depends much on the projection.", "These states are calculated without spin–orbit coupling, which would split Sb 5p and Se 4p."], "structure": {"cell": {"a": 8.754, "b": 12.401, "c": 4.389}, "sites": [["La", "4g", 0.24, 0, 0], ["La", "4j", 0, 0.2452, 0.5], ["Sb", "2c", 0.5, 0, 0.5], ["Se", "2d", 0, 0, 0.5], ["Se", "4e", 0.25, 0.25, 0]], "relaxed_in": "r²SCAN+rVV10", "starting_structure": "a guess, made by putting other elements into a known structure and scaling its cell"}, "values": {"filled_shells": {"La 5d": {"electrons_per_atom": 2.1, "centre_eV": null, "lower_mark_eV": null, "upper_mark_eV": -0.4}, "La 4f": {"electrons_per_atom": 0.2, "centre_eV": -2.19, "lower_mark_eV": -4.6, "upper_mark_eV": -0.1}, "Sb 5s": {"electrons_per_atom": 1.4, "centre_eV": -9.39, "lower_mark_eV": -9.5, "upper_mark_eV": -9.0}, "Sb 5p": {"electrons_per_atom": 3.7, "centre_eV": -2.51, "lower_mark_eV": -3.4, "upper_mark_eV": -2.0}, "Se 4p": {"electrons_per_atom": 4.5, "centre_eV": -4.39, "lower_mark_eV": -5.1, "upper_mark_eV": -3.6}}, "states_at_the_fermi_level_per_eV_per_atom": 0.49, "mean_states_per_eV_per_atom_in_ranges_from_the_fermi_level": {"−1.5 to 0 eV": 0.25, "−0.3 to 0 eV": 0.39, "0 to 0.3 eV": 0.59, "0 to 1.5 eV": 1.42}, "shares_at_the_fermi_level_percent": {"La 5d": 71, "La 4f": 17, "Se 4p": 4, "Sb 5p": 3, "the rest": 5}, "states_at_the_fermi_level_per_eV_per_atom_of_its_element": {"La 5d": 0.69, "La 4f": 0.16, "Sb 5s": 0.001, "Sb 5p": 0.11, "Se 4p": 0.053}}, "ground_state": {"method": "r²SCAN+rVV10", "program": "our DFT code", "energy_above_hull_meV_per_atom": 9, "magnetic_order": "none"}, "notes_on_the_results": {"notes": ["Part of La 5d lies far down, among the s bands, which pull its lower mark down to −8.6 eV, and can pull its centre too, which comes out at −3.13 eV, so neither is given as a value.", "Within 1.5 eV of the Fermi level the density of states, per eV and atom and averaged over about 0.1 eV, is highest (7.31) at the upper end of that range. Within 1.5 eV of the Fermi level it is lowest (0.020) at the lower end of that range."]}, "run_times": {"this_property": ["Our DFT code, r²SCAN+rVV10 single point with density of states (8 atoms, 200 k-points, 1,215-point k-mesh for the density of states): 42 s on 16 vCPUs (Intel Xeon)."]}}